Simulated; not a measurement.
{"formula": "La2MgCu3", "space_group": "P-3m1", "property": "plasma frequency and Fermi velocity", "method": {"name": "r²SCAN", "program": "The DFT code and BoltzTraP2 26.3.1", "known_error": "In our tests on 28 metals, its plasma frequencies missed the measured ones by 13% in the median and were mostly too high, most of all in the magnets Fe and FeSn, at 1.7 and 2.6 times the measured."}, "notes": ["BoltzTraP2 interpolated the bands from 619 irreducible k-points. The sums over the Fermi surface are at 300 K, without spin–orbit coupling. The plasma frequency is Drude's, unscreened. All electrons are taken to have one mean free path λ, which isn't calculated. Correlations that make electrons heavier are left out."], "caution": "The crystal's structure or ground state is in some doubt; see the notes after the results.", "structure": {"cell": {"a": 4.958, "c": 12.211}, "sites": [["La", "1a", 0, 0, 0], ["La", "1b", 0, 0, 0.5], ["La", "2d", "1/3", "2/3", 0.1835], ["Mg", "2d", "1/3", "2/3", 0.6577], ["Cu", "2c", 0, 0, 0.2501], ["Cu", "2d", "1/3", "2/3", 0.4314], ["Cu", "2d", "1/3", "2/3", 0.8827]], "relaxed_in": "r²SCAN", "starting_structure": "a guess, made by putting other elements into a known structure and scaling its cell"}, "values": {"plasma_frequency_eV": 2.97, "rms_fermi_velocity_1e5_m_per_s": 3.34, "resistivity_times_mean_free_path_1e-16_ohm_m2": 19.5, "lowest_plasma_frequency_eV": 2.67, "highest_plasma_frequency_eV": 3.51, "resistivity_times_mean_free_path_along_best_axis_1e-16_ohm_m2": 14.9, "resistivity_times_mean_free_path_along_worst_axis_1e-16_ohm_m2": 23.1}, "ground_state": {"method": "r²SCAN", "program": "dft", "energy_above_hull_meV_per_atom": 83, "magnetic_order": "none"}, "notes_on_the_results": {"notes": ["The plasma frequency is 2.67 eV in the ab plane and 3.51 along c, with a root mean square of 2.97. On their own k-mesh, these sums have 0.66 states per eV and atom at the Fermi level.", "The resistivity times λ is 23.1 × 10⁻¹⁶ Ω m² in the ab plane and 14.9 along c, with a harmonic mean of 19.5.", "The remaining notes are on the crystal's structure and ground state.", "The crystal's relaxation moved far from the starting structure."]}, "run_times": {"this_property": ["r²SCAN single point with band energies, 7 runs (12 atoms, 243 k-points): from 10 s (bands at 50 k-points) to 30 s (bands at 619 k-points) on 16 vCPUs (AMD EPYC), summing to 2.5 min.", "BoltzTraP2, band interpolation and Boltzmann transport, 4 runs (12 atoms, 6 bands): from 3 s (50 irreducible k-points) to 4 s (619 irreducible k-points) on 4 vCPUs (Intel Xeon), summing to 13 s.", "Together these used 40 vCPU-minutes."]}}